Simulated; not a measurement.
{"material": "Pm-3m NiAl(110) on C2/c Nb₂O₅(001)", "family": "metals on semiconductors and insulators", "design": {"substrate": "Nb2O5", "film": "NiAl", "fit": 1}, "method": "One abrupt interface between two stoichiometric slabs in vacuum, at 0 K, with the film strained to the substrate. Indices are on the axes of each space group's standard setting. Each crystal was relaxed beforehand in r²SCAN+rVV10 in VASP. The learned potential PET-MAD ranked its faces and endings, and with D3 chose the arrangement, and but for magnetic metals and some other magnets set the film's thinning and inner displacements and each slab's far face, which DFT holds as they are. r²SCAN+rVV10 in our DFT code (PAW, 480 eV, dipole correction) relaxed up to 6 Å on each side of the interface, and the same atoms of each slab alone, for up to three pairs of endings. The values are those of the pair with the highest work of separation less the cost of its two cuts, which is the potential's less what the bare slabs gain in DFT. Band edges are those of the unstrained bulk crystals in HSE06, plus any spin–orbit shift from r²SCAN in VASP, lined up by the atoms' potentials in each slab's middle, and followed to the interface along any field there.", "check_against_measurements": {"summary": "The barriers were compared with published measurements on 249 pairs, whatever face was measured and with a pair's two barriers related by its measured gap, and were 0.45 eV off for electrons and 0.53 for holes (root mean square), with the largest misses on wide gaps. Their differences between two substrates under one metal beat predicting none, though for electrons only narrowly without the gaps of over 5 eV, but those between two metals on one substrate didn't: they were 0.44 eV off against 0.38, though 70% of those measured at 0.2 eV or more had the right sign. The works were compared with those of 62 pairs, mostly from liquid drops on ceramics or glass and then raised by 28% (the median by which the solid metals' calculated surface energies exceed their liquids' measured surface tensions), and were 0.76 J/m² too high on average, most of all on nitrides, SiC and diamond, and their differences were worse than predicting none (1.04 against 0.54 J/m²). The dipole is unchecked. Where two metals' barriers were calculated to differ by 0.65 eV or more, the measured difference was typically a third of that, so a ranking of metals is the calculation's, and may not hold in real contacts. The 25 electron barriers that were calculated at 0.6 eV or less, with 1.5 eV or more for holes, were 0.5 eV too low on average. About a fifth of the library was added after this comparison: most of its magnets, ordered alloys and semimetals, every crystal of over 24 atoms, and those with Pr, Nd or a noble gas. Eleven electron barriers with those metals, seven of them Cr's, were then 0.77 eV off, or 0.43 without Cr on BN, which was 2.2 eV too low. Three more were stopped unfinished.", "properties": {"electron barrier": {"bar": "missed, with an error in a change of substrate of 0.63 eV, against a bar of 0.40 and 1.31 for predicting no change", "least_change_taken_as_resolved": "0.65 eV"}, "hole barrier": {"bar": "missed, with an error in a change of substrate of 0.80 eV, against a bar of 0.40 and 1.71 for predicting no change", "least_change_taken_as_resolved": "0.8 eV"}}, "failed": {"a barrier's change between two metals on one substrate": "an error of 0.44 eV, against a bar of 0.40 and 0.38 for predicting no change", "work of separation": "an error in a change of 1.04 J/m², against a bar of 0.45 and 0.54 for predicting no change"}}, "known_limit": "Against measurements of liquid metals on crystals with a gap, this method's works of separation did worse than predicting no change. They are those of ideal, clean faces, and can be many times the measured ones, above all on diamond, SiC and nitrides. Our DFT code often warns that a k-mesh, which is shifted off Γ, lacks the crystal's symmetry. For 107 bulk crystals with that warning, the HSE06 gaps were within 0.1 eV of VASP's. Its effect on the slabs is untested.", "warnings": ["Nothing tests whether the two crystals would react, or whether this interface could be grown. Other faces, endings or oxygen contents can give very different values."], "caution": "Some of these results are doubtful; see the notes after them.", "substrate": {"formula": "Nb2O5", "space_group": "C2/c", "lattice_lengths_A": [12.77, 4.868, 5.545], "face": "(001)", "cells_in_the_ending": 1, "outer_planes_before_relaxing": "O, O at 0.9 Å, Nb₂O at 1.5 Å, O at 2.2 Å", "hse06_gap_eV": 4.11, "r2scan_rvv10_gap_without_spin_orbit_coupling_eV": 3.09, "spin_orbit_coupling_included": true, "bare_ionisation_energy_eV": 8.95, "bare_electron_affinity_eV": 4.84}, "film": {"formula": "NiAl", "space_group": "Pm-3m", "lattice_lengths_A": [2.857, 2.857, 2.857], "face": "(110)", "cells_in_the_ending": 1, "outer_planes_before_relaxing": "NiAl, NiAl at 2.0 Å", "note": "The lattice lengths are the unstrained crystal's, and the bare levels the strained film's.", "bare_work_function_eV": 4.92}, "fit": "8 cells of NiAl(110) on 3 of Nb₂O₅(001), with [1-11] along [1-30], in 93.2 Å² and 243 atoms; the film is strained by +3.6% and −2.5% in the plane and +0.1% along its normal", "values": {"electron_barrier_eV": 0.25, "hole_barrier_eV": 3.85, "work_of_separation_J_per_m2": 1.01, "shortest_distance_across_A": 1.8, "interface_dipole_eV": -0.17}, "standard_errors": {"electron_barrier_eV": 0.2, "hole_barrier_eV": 0.2, "interface_dipole_eV": 0.2}, "definitions": {"electron_barrier_eV": "The substrate's conduction edge less the Fermi level.", "hole_barrier_eV": "The Fermi level less the substrate's valence edge.", "work_of_separation_J_per_m2": "The energy to part the interface into two relaxed slabs, with the film still strained.", "shortest_distance_across_A": "The shortest distance between an atom of the substrate and one of the film.", "interface_dipole_eV": "How far joining raises the film's levels against the substrate's, from where a common vacuum level puts them.", "standard_errors": "Rough allowances for tied endings, a field in a slab, charge in r²SCAN's bands or a semimetal's gap on the k-mesh. They aren't statistical, and leave out the method's own error."}, "search": ["the learned potential PET-MAD, with D3's dispersion, relaxed 32 placings, and has a work of separation of 1.28 J/m² for this one", "Nb₂O₅ ends, before relaxing and in one cell of its face, in O, O at 0.9 Å, Nb₂O at 1.5 Å, O at 2.2 Å", "NiAl ends, before relaxing and in one cell of its face, in NiAl, NiAl at 2.0 Å"], "other_endings": [], "bonding": "shortest distance across 1.80 Å (Al–O, the film's atom first); contacts within 1.17 times their covalent radii and 0.7 Å of both atoms' shortest: Al–O 7.5 per nm² at 1.80–2.03 Å, Ni–O 3.2 per nm² at 1.92–2.09 Å, Ni–Nb 2.1 per nm² at 2.84–2.86 Å, Al–Nb 2.1 per nm² at 3.07–3.11 Å", "structure": {"cell_A": [[-7.302, -6.385, 0.0], [7.302, -6.385, 0.0], [0.0, 0.0, 44.8]], "symbols": "O O Nb O Nb O O O O Nb O Nb O O O O Nb O Nb O O O O Nb O Nb O O O O Nb O Nb O O O O Nb O Nb O O O O Nb O Nb O O O O Nb O Nb O O O O Nb O Nb O O O O Nb O Nb O O O O Nb O Nb O O O O Nb O Nb O O O O Nb O Nb O O O O Nb O Nb O O O O Nb O Nb O O O O Nb O Nb O O O O Nb O Nb O O O O Nb O Nb O O O O Nb O Nb O O O O Nb O Nb O O O O Nb O Nb O O Ni Al Ni Al Ni Al Ni Al Ni Al Ni Al Ni Al Ni Al Ni Al Ni Al Ni Al Ni Al Ni Al Ni Al Ni Al Ni Al Ni Al Ni Al Ni Al Ni Al Ni Al Ni Al Ni Al Ni Al Ni Al Ni Al Ni Al Ni Al Ni Al Ni Al Ni Al Ni Al Ni Al Ni Al Ni Al Ni Al Ni Al Ni Al Ni Al Ni Al Ni Al Ni Al Ni Al Ni Al Ni Al Ni Al Ni Al Ni Al", "substrate_atoms": 147, "positions_from_the_learned_potential_A": [[2.24, -6.06, 7.13], [-0.16, -4.96, 8.08], [1.3, -6.31, 8.53], [-1.6, -1.84, 8.29], [-1.21, -3.64, 8.88], [-2.79, -4.47, 9.44], [2.74, -6.97, 9.84], [-0.31, -3.38, 10.38], [0.32, -5.98, 10.79], [3.68, -7.03, 11.4], [4.37, -8.81, 11.37], [1.25, -4.25, 11.47], [-2.08, -5.22, 12.1], [-0.28, -1.33, 12.6], [0.28, -4.22, 12.96], [4.52, -6.73, 13.47], [-1.26, -1.36, 14.12], [-1.95, -3.14, 14.13], [-1.26, -4.93, 14.13], [2.08, -5.95, 14.78], [0.28, -2.07, 15.29], [-0.28, -4.94, 15.64], [5.22, -7.45, 16.15], [3.69, -8.47, 16.8], [-2.92, -3.86, 16.8], [1.26, -5.65, 16.81], [2.79, -6.67, 17.46], [-0.28, -2.79, 17.97], [0.28, -5.66, 18.32], [4.52, -8.17, 18.83], [-1.26, -2.8, 19.48], [-1.95, -4.58, 19.48], [-1.26, -6.37, 19.48], [-0.35, -1.0, 20.13], [0.25, -3.51, 20.7], [-0.3, -6.34, 21.04], [-2.09, -2.49, 21.55], [1.27, -3.5, 22.17], [1.95, -5.28, 22.2], [6.14, -6.99, 22.04], [0.39, -1.65, 22.81], [-0.14, -4.2, 23.58], [5.24, -7.03, 23.68], [-2.72, -3.16, 24.21], [-1.21, -3.9, 24.98], [-1.87, -5.77, 25.3], [3.63, -7.64, 24.54], [-0.34, -2.1, 25.44], [4.59, -7.83, 26.35], [-0.2, -12.45, 7.13], [4.71, -4.96, 8.08], [6.17, -6.31, 8.53], [-4.03, -8.23, 8.29], [3.66, -3.64, 8.88], [2.08, -4.47, 9.44], [0.31, -0.59, 9.84], [-2.74, -9.77, 10.38], [5.19, -5.98, 10.79], [-6.05, -7.03, 11.4], [1.93, -2.42, 11.37], [-1.18, -10.63, 11.47], [2.78, -5.22, 12.1], [-2.71, -7.72, 12.6], [-2.16, -10.6, 12.96], [-5.22, -6.73, 13.47], [-3.69, -7.75, 14.12], [2.92, -3.14, 14.13], [3.61, -4.93, 14.13], [-0.35, -12.33, 14.78], [-2.16, -8.46, 15.29], [4.59, -4.94, 15.64], [-4.52, -7.45, 16.15], [1.26, -2.08, 16.8], [1.95, -3.86, 16.8], [6.13, -5.65, 16.81], [-6.95, -6.67, 17.46], [-2.71, -9.18, 17.97], [5.14, -5.66, 18.32], [-5.22, -8.17, 18.83], [-3.69, -9.19, 19.48], [2.92, -4.58, 19.48], [3.61, -6.37, 19.48], [-2.79, -7.39, 20.13], [-2.18, -9.87, 20.75], [4.59, -6.34, 21.04], [2.79, -2.5, 21.56], [-1.23, -9.84, 22.25], [-0.47, -11.63, 22.22], [-3.55, -7.04, 22.08], [-2.09, -8.04, 22.97], [4.7, -4.25, 23.54], [-4.51, -6.97, 23.67], [2.09, -3.12, 24.22], [3.52, -4.05, 24.91], [2.96, -5.95, 24.88], [1.21, -1.11, 24.61], [-2.7, -8.9, 25.55], [-5.17, -7.68, 26.3], [-2.63, -6.06, 7.13], [-5.02, -4.96, 8.08], [-3.57, -6.31, 8.53], [0.84, -8.23, 8.29], [1.22, -10.02, 8.88], [-0.36, -10.86, 9.44], [-2.13, -6.97, 9.84], [2.13, -9.77, 10.38], [-4.55, -5.98, 10.79], [-1.18, -7.03, 11.4], [-0.5, -8.81, 11.37], [-3.62, -4.25, 11.47], [0.35, -11.6, 12.1], [2.15, -7.72, 12.6], [-4.59, -4.22, 12.96], [-0.35, -6.73, 13.47], [1.18, -7.75, 14.12], [0.49, -9.53, 14.13], [1.18, -11.31, 14.13], [-2.79, -5.95, 14.78], [2.71, -8.46, 15.29], [-5.14, -4.94, 15.64], [0.35, -7.45, 16.15], [-1.18, -8.47, 16.8], [-0.49, -10.25, 16.8], [-3.61, -5.65, 16.81], [-2.08, -6.67, 17.46], [2.16, -9.18, 17.97], [-4.59, -5.66, 18.32], [-0.35, -8.17, 18.83], [1.18, -9.19, 19.48], [0.49, -10.97, 19.48], [-6.13, -6.37, 19.48], [2.08, -7.39, 20.13], [2.7, -9.91, 20.68], [-5.14, -6.38, 21.03], [0.33, -8.87, 21.6], [-3.59, -3.53, 22.15], [-2.84, -5.3, 22.19], [1.17, -7.03, 22.11], [2.81, -8.06, 22.81], [2.29, -10.57, 23.48], [0.21, -7.0, 23.66], [-0.31, -9.45, 24.39], [1.26, -10.27, 24.94], [0.62, -12.16, 24.91], [-1.2, -7.63, 24.94], [2.25, -8.7, 25.5], [0.16, -7.19, 26.22], [-3.26, -5.03, 37.53], [-2.35, -7.42, 37.67], [-3.72, -7.03, 35.56], [-1.9, -5.43, 35.61], [-3.26, -5.03, 33.59], [-2.35, -7.43, 33.58], [-3.74, -7.04, 31.56], [-1.89, -5.45, 31.56], [-3.25, -5.06, 29.53], [-2.38, -7.41, 29.54], [-3.83, -6.99, 27.7], [-1.98, -5.51, 27.3], [4.95, -7.42, 37.53], [-1.44, -3.43, 37.67], [-2.81, -3.04, 35.56], [-0.98, -1.44, 35.61], [4.95, -7.43, 33.59], [-1.44, -3.44, 33.58], [-2.8, -3.02, 31.58], [-0.96, -1.45, 31.56], [4.97, -7.43, 29.58], [-1.45, -3.46, 29.61], [-2.75, -3.19, 27.65], [-1.0, -1.49, 27.13], [-0.52, -5.83, 37.53], [0.39, -8.22, 37.67], [-0.98, -7.83, 35.56], [0.84, -6.23, 35.61], [-0.53, -5.83, 33.59], [0.39, -8.22, 33.58], [-0.98, -7.82, 31.55], [0.85, -6.24, 31.56], [-0.51, -5.87, 29.52], [0.46, -8.25, 29.57], [-0.93, -7.84, 27.69], [0.88, -6.04, 27.41], [0.39, -1.84, 37.53], [1.3, -4.23, 37.67], [-0.07, -3.83, 35.56], [1.76, -2.24, 35.61], [0.39, -1.84, 33.59], [1.3, -4.23, 33.58], [-0.07, -3.85, 31.58], [1.73, -2.23, 31.54], [0.32, -1.86, 29.37], [1.29, -4.25, 29.57], [-0.2, -3.91, 27.64], [1.75, -2.49, 27.56], [1.3, -10.61, 37.53], [-5.09, -6.62, 37.67], [-6.46, -6.23, 35.56], [-4.63, -4.63, 35.61], [1.3, -10.62, 33.59], [-5.09, -6.63, 33.58], [-6.46, -6.22, 31.59], [-4.61, -4.64, 31.58], [1.32, -10.62, 29.64], [-5.15, -6.63, 29.59], [-6.6, -6.16, 27.66], [-4.66, -4.69, 27.59], [2.21, -6.62, 37.53], [3.13, -9.02, 37.67], [1.76, -8.62, 35.56], [3.58, -7.03, 35.61], [2.21, -6.63, 33.59], [3.13, -9.02, 33.58], [1.78, -8.62, 31.57], [3.58, -7.02, 31.56], [2.19, -6.61, 29.48], [3.14, -9.03, 29.55], [1.85, -8.83, 27.51], [3.62, -6.96, 27.64], [-4.18, -9.02, 37.53], [4.04, -5.03, 37.67], [2.67, -4.63, 35.56], [-2.81, -9.42, 35.61], [-4.18, -9.02, 33.59], [4.04, -5.03, 33.58], [2.65, -4.61, 31.58], [-2.82, -9.41, 31.59], [-4.18, -9.02, 29.55], [4.06, -5.01, 29.64], [2.81, -4.64, 27.62], [-2.73, -9.38, 27.4], [-1.44, -9.82, 37.53], [-0.52, -12.21, 37.67], [5.41, -5.43, 35.56], [-0.07, -10.22, 35.61], [-1.44, -9.82, 33.59], [-0.53, -12.22, 33.58], [5.41, -5.44, 31.6], [-0.07, -10.2, 31.59], [-1.45, -9.73, 29.59], [-0.54, -12.2, 29.6], [5.39, -5.33, 27.72], [-0.08, -10.25, 27.66]], "relaxed_positions_A": [[2.24, -6.06, 7.13], [-0.16, -4.96, 8.08], [1.3, -6.31, 8.53], [-1.6, -1.84, 8.29], [-1.21, -3.64, 8.88], [-2.79, -4.47, 9.44], [2.74, -6.97, 9.84], [-0.31, -3.38, 10.38], [0.32, -5.98, 10.79], [3.68, -7.03, 11.4], [4.37, -8.81, 11.37], [1.25, -4.25, 11.47], [-2.08, -5.22, 12.1], [-0.28, -1.33, 12.6], [0.28, -4.22, 12.96], [4.52, -6.73, 13.47], [-1.26, -1.36, 14.12], [-1.95, -3.14, 14.13], [-1.26, -4.93, 14.13], [2.08, -5.95, 14.78], [0.28, -2.07, 15.29], [-0.28, -4.94, 15.64], [5.22, -7.45, 16.15], [3.69, -8.47, 16.8], [-2.92, -3.86, 16.8], [1.26, -5.65, 16.81], [2.79, -6.67, 17.46], [-0.28, -2.79, 17.97], [0.28, -5.66, 18.32], [4.52, -8.17, 18.83], [-1.26, -2.8, 19.48], [-1.95, -4.58, 19.48], [-1.26, -6.37, 19.48], [-0.35, -1.0, 20.13], [0.24, -3.51, 20.69], [-0.29, -6.34, 21.01], [-2.08, -2.48, 21.51], [1.27, -3.51, 22.17], [1.95, -5.28, 22.16], [6.16, -7.01, 22.08], [0.38, -1.66, 22.79], [-0.12, -4.21, 23.57], [5.2, -7.01, 23.64], [-2.72, -3.15, 24.18], [-1.22, -3.92, 24.96], [-1.85, -5.78, 25.32], [3.6, -7.64, 24.6], [-0.35, -2.13, 25.44], [4.62, -7.69, 26.3], [-0.2, -12.45, 7.13], [4.71, -4.96, 8.08], [6.17, -6.31, 8.53], [-4.03, -8.23, 8.29], [3.66, -3.64, 8.88], [2.08, -4.47, 9.44], [0.31, -0.59, 9.84], [-2.74, -9.77, 10.38], [5.19, -5.98, 10.79], [-6.05, -7.03, 11.4], [1.93, -2.42, 11.37], [-1.18, -10.63, 11.47], [2.78, -5.22, 12.1], [-2.71, -7.72, 12.6], [-2.16, -10.6, 12.96], [-5.22, -6.73, 13.47], [-3.69, -7.75, 14.12], [2.92, -3.14, 14.13], [3.61, -4.93, 14.13], [-0.35, -12.33, 14.78], [-2.16, -8.46, 15.29], [4.59, -4.94, 15.64], [-4.52, -7.45, 16.15], [1.26, -2.08, 16.8], [1.95, -3.86, 16.8], [6.13, -5.65, 16.81], [-6.95, -6.67, 17.46], [-2.71, -9.18, 17.97], [5.14, -5.66, 18.32], [-5.22, -8.17, 18.83], [-3.69, -9.19, 19.48], [2.92, -4.58, 19.48], [3.61, -6.37, 19.48], [-2.79, -7.39, 20.13], [-2.2, -9.86, 20.74], [4.6, -6.33, 21.0], [2.78, -2.49, 21.53], [-1.22, -9.87, 22.25], [-0.45, -11.63, 22.17], [-3.53, -7.06, 22.11], [-2.08, -8.04, 22.95], [4.73, -4.25, 23.53], [-4.54, -6.96, 23.65], [2.11, -3.11, 24.18], [3.52, -4.06, 24.9], [2.93, -5.94, 24.86], [1.19, -1.14, 24.64], [-2.69, -8.92, 25.57], [-5.16, -7.71, 26.29], [-2.63, -6.06, 7.13], [-5.02, -4.96, 8.08], [-3.57, -6.31, 8.53], [0.84, -8.23, 8.29], [1.22, -10.02, 8.88], [-0.36, -10.86, 9.44], [-2.13, -6.97, 9.84], [2.13, -9.77, 10.38], [-4.55, -5.98, 10.79], [-1.18, -7.03, 11.4], [-0.5, -8.81, 11.37], [-3.62, -4.25, 11.47], [0.35, -11.6, 12.1], [2.15, -7.72, 12.6], [-4.59, -4.22, 12.96], [-0.35, -6.73, 13.47], [1.18, -7.75, 14.12], [0.49, -9.53, 14.13], [1.18, -11.31, 14.13], [-2.79, -5.95, 14.78], [2.71, -8.46, 15.29], [-5.14, -4.94, 15.64], [0.35, -7.45, 16.15], [-1.18, -8.47, 16.8], [-0.49, -10.25, 16.8], [-3.61, -5.65, 16.81], [-2.08, -6.67, 17.46], [2.16, -9.18, 17.97], [-4.59, -5.66, 18.32], [-0.35, -8.17, 18.83], [1.18, -9.19, 19.48], [0.49, -10.97, 19.48], [-6.13, -6.37, 19.48], [2.08, -7.39, 20.13], [2.69, -9.91, 20.67], [-5.13, -6.37, 20.99], [0.32, -8.86, 21.56], [-3.59, -3.52, 22.15], [-2.84, -5.3, 22.15], [1.2, -7.06, 22.13], [2.81, -8.06, 22.77], [2.31, -10.57, 23.45], [0.23, -6.99, 23.66], [-0.31, -9.45, 24.32], [1.25, -10.31, 24.91], [0.6, -12.18, 24.88], [-1.17, -7.65, 24.97], [2.24, -8.72, 25.49], [0.19, -7.15, 26.22], [-3.25, -5.05, 37.58], [-2.34, -7.45, 37.71], [-3.71, -7.05, 35.6], [-1.89, -5.46, 35.65], [-3.26, -5.06, 33.63], [-2.34, -7.45, 33.63], [-3.72, -7.07, 31.59], [-1.88, -5.48, 31.59], [-3.27, -5.13, 29.56], [-2.36, -7.44, 29.52], [-3.89, -6.98, 27.71], [-2.01, -5.53, 27.33], [4.96, -7.45, 37.58], [-1.43, -3.46, 37.71], [-2.8, -3.06, 35.6], [-0.97, -1.47, 35.65], [4.96, -7.45, 33.63], [-1.43, -3.46, 33.63], [-2.8, -3.04, 31.62], [-0.95, -1.48, 31.59], [5.01, -7.48, 29.58], [-1.46, -3.51, 29.64], [-2.75, -3.21, 27.7], [-1.01, -1.5, 27.17], [-0.52, -5.85, 37.58], [0.4, -8.25, 37.71], [-0.97, -7.85, 35.6], [0.85, -6.26, 35.65], [-0.52, -5.86, 33.63], [0.4, -8.25, 33.63], [-0.98, -7.85, 31.57], [0.85, -6.27, 31.59], [-0.52, -5.89, 29.5], [0.48, -8.26, 29.61], [-0.83, -7.9, 27.66], [0.92, -6.03, 27.43], [0.4, -1.86, 37.58], [1.31, -4.26, 37.71], [-0.06, -3.86, 35.6], [1.76, -2.26, 35.65], [0.4, -1.87, 33.63], [1.31, -4.26, 33.63], [-0.06, -3.88, 31.6], [1.74, -2.27, 31.57], [0.33, -1.92, 29.41], [1.29, -4.27, 29.58], [-0.24, -3.92, 27.63], [1.75, -2.53, 27.56], [1.31, -10.64, 37.58], [-5.08, -6.65, 37.71], [-6.45, -6.26, 35.6], [-4.62, -4.66, 35.65], [1.31, -10.65, 33.63], [-5.08, -6.65, 33.63], [-6.45, -6.24, 31.66], [-4.6, -4.67, 31.62], [1.34, -10.65, 29.68], [-5.16, -6.68, 29.66], [-6.59, -6.23, 27.75], [-4.67, -4.68, 27.59], [2.22, -6.65, 37.58], [3.13, -9.04, 37.71], [1.76, -8.65, 35.6], [3.59, -7.05, 35.65], [2.22, -6.66, 33.63], [3.13, -9.05, 33.63], [1.79, -8.67, 31.62], [3.58, -7.06, 31.58], [2.18, -6.59, 29.49], [3.14, -9.04, 29.58], [1.83, -8.77, 27.54], [3.64, -7.0, 27.68], [-4.17, -9.05, 37.58], [4.05, -5.05, 37.71], [2.68, -4.66, 35.6], [-2.8, -9.45, 35.65], [-4.17, -9.05, 33.63], [4.05, -5.06, 33.63], [2.66, -4.65, 31.59], [-2.81, -9.44, 31.61], [-4.16, -9.06, 29.54], [4.08, -5.04, 29.66], [2.87, -4.64, 27.63], [-2.69, -9.4, 27.4], [-1.43, -9.84, 37.58], [-0.52, -12.24, 37.71], [5.42, -5.46, 35.6], [-0.06, -10.25, 35.65], [-1.43, -9.85, 33.63], [-0.52, -12.24, 33.63], [5.41, -5.47, 31.65], [-0.07, -10.23, 31.62], [-1.44, -9.74, 29.58], [-0.53, -12.23, 29.67], [5.44, -5.38, 27.76], [-0.04, -10.3, 27.69]], "largest_force_eV_per_A": 0.052}, "notes_on_the_results": {"warnings": ["The Fermi level has reached r²SCAN's own conduction band, whose carriers hold it back, so the barriers are less sure. The edges are read just behind the relaxed atoms."]}, "run_times": ["structure search with the learned potential PET-MAD and D3 (243 atoms): 371 s on 16 vCPUs (AMD EPYC).", "r²SCAN+rVV10 potentials and edges of a bulk crystal in our DFT code (14 atoms): 8 s on 16 vCPUs (Intel Xeon).", "HSE06 band edges of a bulk crystal in our DFT code (14 atoms): 19 s on 16 vCPUs (Intel Xeon).", "r²SCAN+rVV10 relaxation of a slab in our DFT code, 3 runs (96 to 243 atoms): 38 to 921 s each on 16 vCPUs (AMD EPYC, Intel Xeon).", "r²SCAN+rVV10 single point of a slab in our DFT code (243 atoms): 301 s on 60 vCPUs (AMD EPYC).", "r²SCAN+rVV10 single point of a slab in our DFT code, 2 runs (96 to 147 atoms): 52 to 211 s each on 16 vCPUs (AMD EPYC, Intel Xeon)."]}